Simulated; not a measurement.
{"formula": "BaSrTi2O6", "space_group": "Fm-3m", "property": "relaxed structure and ground state", "method": {"name": "PBEsol", "program": "VASP 6.6.1", "in_general": "The crystal is relaxed with density functional theory in VASP, a plane-wave PAW code, using PBEsol, a GGA functional, with spin. DFT starts from a learned potential's guess (PET-MAD or PET-OMat) where that lies near the starting structure, and from the starting structure too where the guess goes far. A few collinear magnetic orders are tried wherever a moment survives, and the relaxation keeps the starting symmetry unless such an order lowers it. All this is at 0 K, for perfectly ordered crystals, without zero-point energy, spin–orbit coupling, a Hubbard U or long-range dispersion forces. VASP gives the energies, forces and stresses, and our own optimiser moves the atoms and the cell, with the stress corrected for the finite cutoff.", "caveats": ["The real crystal has Ba and Sr at random. This is an ordered cubic model of it, in which they alternate."]}, "values": {"volume_Å3_per_atom": 12.17, "density_g_per_cm3": 5.69, "formation_energy_eV_per_atom": -3.237, "band_gap_eV": 1.82, "least_direct_gap_eV": 1.82, "magnetic_order": "none"}, "structure": {"cell": {"a": 7.867}, "sites": [["Ba", "4a", 0, 0, 0], ["Sr", "4b", 0.5, 0.5, 0.5], ["Ti", "8c", 0.25, 0.25, 0.25], ["O", "24d", 0, 0.25, 0.25]], "relaxed_in": "PBEsol", "starting_structure": "a guess, made by putting Sr on some of the Ba sites of a supercell of BaTiO3", "before_relaxation": {"space_group": "Fm-3m", "cell": {"a": 7.899}, "sites": [["Ba", "4a", 0, 0, 0], ["Sr", "4b", 0.5, 0.5, 0.5], ["Ti", "8c", 0.25, 0.25, 0.25], ["O", "24d", 0, 0.25, 0.25]]}}, "notes_on_the_results": {"notes": ["Relaxed BaSrTi₂O₆: space group Fm-3m, 10 atoms in the primitive cell, 12.17 Å³ per atom, 5.69 g/cm³", "Neighbours: Ba has 12 O at 2.78 Å [BaO₁₂ cuboctahedron]. Sr has 12 O at 2.78 Å [SrO₁₂ cuboctahedron]. Ti has 6 O at 1.97 Å [TiO₆ octahedron]. O has 2 Ti at 1.97 Å (180° apart), 2 Ba at 2.78 Å and 2 Sr at 2.78 Å. The shortest Ba–Ti distance is 3.41 Å, Sr–Ti 3.41 Å, Ba–Sr 3.93 Å and Ti–Ti 3.93 Å.", "Formation energy: −3.237 eV per atom, from bcc Ba (space group Im-3m), fcc Sr (space group Fm-3m), ω-Ti (space group P6/mmm; PBEsol puts this form 14 meV per atom lower than hcp Ti) and O₂ molecules.", "Magnetism: no moments survive from a start with parallel spins.", "Band gap (PBEsol): 1.82 eV, direct, at Γ."]}, "run_times": {"this_calculation": ["The learned potential PET-MAD, first guess at the structure, which DFT may not use (10 atoms): 14 s on 4 vCPUs (AMD EPYC).", "VASP, PBEsol single point, 2 runs (10 atoms): 26 s (4×4×4 k-mesh, spin-polarised, light settings) and 37 s (6×6×6 k-mesh) on 16 vCPUs.", "The learned potential PET-OMat, finite-difference Hessian to precondition DFT's relaxation (10 atoms): 14 s on 4 vCPUs (AMD EPYC).", "VASP, PBEsol relaxation (10 atoms, 4×4×4 k-mesh, 3 steps): 49 s on 16 vCPUs (AMD EPYC).", "VASP, PBEsol single point with band energies (10 atoms, 4×4×4 k-mesh, bands at 34 k-points): 42 s on 16 vCPUs (AMD EPYC).", "Together these used 43 vCPU-minutes."]}}